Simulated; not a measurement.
{"material": "Cmc2₁ Al₄CO₄(110) on P-31m CaSb₂O₆(11-20)", "family": "junctions of semiconductors and insulators", "design": {"substrate": "CaSb2O6", "film": "Al4CO4", "fit": 1}, "method": "One abrupt interface between two stoichiometric slabs in vacuum, at 0 K, with the film strained to the substrate. Indices are on the axes of each space group's standard setting. Each crystal was relaxed beforehand in r²SCAN+rVV10 in VASP. The learned potential PET-MAD ranked its faces and endings, and with D3 chose the arrangement, and but for magnetic metals and some other magnets set the film's thinning and inner displacements and each slab's far face, which DFT holds as they are. r²SCAN+rVV10 in our DFT code (PAW, 480 eV, dipole correction) relaxed up to 6 Å on each side of the interface, and the same atoms of each slab alone, for up to three pairs of endings. The values are those of the pair with the highest work of separation less the cost of its two cuts, which is the potential's less what the bare slabs gain in DFT. Band edges are those of the unstrained bulk crystals in HSE06, plus any spin–orbit shift from r²SCAN in VASP, lined up by the atoms' potentials in each slab's middle, and followed to the interface along any field there.", "check_against_measurements": {"summary": "The valence offsets were compared with published measurements on 103 pairs, whatever face was measured, and the conduction offsets on 40, many of them derived from measured gaps. They were 0.91 and 0.93 eV off (root mean square). Half of the valence offsets were within 0.38 eV, but 19 missed by over 1 eV, and the worst by 3.9 eV. Sorted afterwards, those with a face that is said to be made neutral by a partly filled plane, or with a warning of a field, did no better than predicting no change, and those with a gap of over 6 eV were about 1.2 eV off. The work and the dipole are unchecked. About a fifth of the library was added after this comparison: most of its magnets, ordered alloys and semimetals, every crystal of over 24 atoms, and those with Pr, Nd or a noble gas.", "properties": {"valence offset": {"bar": "missed, with a mean error in a change of 0.92 eV, against a bar of 0.35 and 1.76 for predicting no change", "least_change_taken_as_resolved": "0.95 eV"}, "conduction offset": {"bar": "missed, with a mean error in a change of 0.70 eV, against a bar of 0.35 and 1.42 for predicting no change", "least_change_taken_as_resolved": "0.95 eV"}}}, "warnings": ["Nothing tests how far the two crystals would react in time, or whether this interface could be grown. Other faces, endings or oxygen contents can give very different values."], "substrate": {"formula": "CaSb2O6", "space_group": "P-31m", "lattice_lengths_A": [5.253, 5.253, 4.989], "face": "(11-20)", "cells_in_the_ending": 1, "outer_planes_before_relaxing": "O₃, CaSb₂ at 1.0 Å, O₃ at 1.8 Å, O₃ at 2.7 Å", "on_the_relaxed_bare_face": "each element's outermost atom lies at a depth of 0.0 Å for O, 0.9 Å for Ca and 1.0 Å for Sb", "hse06_gap_eV": 4.8, "r2scan_rvv10_gap_without_spin_orbit_coupling_eV": 3.64, "spin_orbit_coupling_included": true, "bare_ionisation_energy_eV": 9.18, "bare_electron_affinity_eV": 4.38}, "film": {"formula": "Al4CO4", "space_group": "Cmc2_1", "lattice_lengths_A": [5.732, 8.5, 9.073], "face": "(110)", "cells_in_the_ending": 1, "outer_planes_before_relaxing": "O, Al₂ at 0.7 Å, O at 1.2 Å, CO₂ at 1.8 Å", "on_the_relaxed_bare_face": "each element's outermost atom lies at a depth of 0.0 Å for O, 0.9 Å for Al and 1.9 Å for C", "note": "The lattice lengths are the unstrained crystal's, and the bare levels the strained film's.", "hse06_gap_eV": 5.21, "r2scan_rvv10_gap_without_spin_orbit_coupling_eV": 4.27, "spin_orbit_coupling_included": false, "bare_ionisation_energy_eV": 7.36, "bare_electron_affinity_eV": 2.15}, "fit": "1 cell of Al₄CO₄(110) on 1 of CaSb₂O₆(11-20), with [1-10] along [0001], in 45.4 Å² and 135 atoms; the film is strained by +0.3% and −2.7% in the plane and +1.0% along its normal", "values": {"valence_offset_eV": 1.66, "conduction_offset_eV": 2.06, "work_of_separation_J_per_m2": 2.3, "shortest_distance_across_A": 1.79, "interface_dipole_eV": -0.16, "alignment": "staggered (type II), with the lower conduction edge in CaSb₂O₆ and the higher valence edge in Al₄CO₄"}, "standard_errors": {}, "definitions": {"valence_offset_eV": "The film's valence edge less the substrate's.", "conduction_offset_eV": "The film's conduction edge less the substrate's.", "work_of_separation_J_per_m2": "The energy to part the interface into two relaxed slabs, with the film still strained.", "shortest_distance_across_A": "The shortest distance between an atom of the substrate and one of the film.", "interface_dipole_eV": "How far joining raises the film's levels against the substrate's, from where a common vacuum level puts them."}, "search": ["the learned potential PET-MAD, with D3's dispersion, relaxed 32 placings, and has a work of separation of 2.43 J/m² for this one", "CaSb₂O₆ ends, before relaxing and in one cell of its face, in O₃, CaSb₂ at 1.0 Å, O₃ at 1.8 Å, O₃ at 2.7 Å", "Al₄CO₄ ends, before relaxing and in one cell of its face, in O, Al₂ at 0.7 Å, O at 1.2 Å, CO₂ at 1.8 Å"], "other_endings": [], "bonding": "shortest distance across 1.79 Å (Al–O, the film's atom first); contacts within 1.17 times their covalent radii and 0.7 Å of both atoms' shortest: Al–O 6.6 per nm² at 1.79–1.91 Å, O–Sb 4.4 per nm² at 1.91–2.14 Å, O–Ca 2.2 per nm² at 2.66 Å", "structure": {"cell_A": [[4.989, 0.0, 0.0], [0.0, 9.098, 0.0], [0.0, 0.0, 51.2]], "symbols": "O O O Ca Sb Sb O O O O O O Ca Sb Sb O O O O O O Ca Sb Sb O O O O O O Ca Sb Sb O O O O O O Ca Sb Sb O O O O O O Ca Sb Sb O O O O O O Ca Sb Sb O O O O Al Al O C O O Al Al Al Al O O C O Al Al O O Al Al O C O O Al Al Al Al O O C O Al Al O O Al Al O C O O Al Al Al Al O O C O Al Al O O Al Al O C O O Al Al Al Al O O C O Al Al O", "substrate_atoms": 63, "positions_from_the_learned_potential_A": [[1.41, 1.65, 6.77], [1.41, 7.45, 6.77], [1.21, 4.55, 7.0], [0.14, 9.1, 7.73], [2.19, 6.09, 7.76], [2.19, 3.01, 7.76], [3.44, 4.55, 8.22], [3.52, 7.34, 8.68], [3.52, 1.75, 8.68], [1.33, 6.2, 9.52], [1.33, 2.9, 9.52], [1.4, 9.1, 9.7], [4.9, 4.55, 10.38], [2.5, 1.52, 10.38], [2.5, 7.57, 10.38], [3.6, 9.1, 11.05], [3.59, 2.87, 11.36], [3.59, 6.22, 11.35], [1.4, 1.67, 12.05], [1.4, 7.42, 12.05], [1.4, 4.55, 12.32], [0.0, 9.1, 13.01], [2.49, 6.07, 13.01], [2.49, 3.03, 13.01], [3.59, 4.55, 13.71], [3.59, 7.42, 13.98], [3.59, 1.67, 13.98], [1.4, 6.22, 14.68], [1.4, 2.88, 14.68], [1.4, 9.1, 14.95], [0.0, 4.55, 15.64], [2.49, 1.52, 15.64], [2.49, 7.58, 15.64], [3.59, 9.1, 16.34], [3.59, 2.88, 16.61], [3.59, 6.22, 16.61], [1.4, 1.67, 17.3], [1.4, 7.42, 17.3], [1.4, 4.55, 17.57], [0.0, 9.1, 18.27], [2.49, 6.07, 18.27], [2.49, 3.03, 18.27], [3.59, 4.55, 18.96], [3.59, 7.37, 19.32], [3.53, 1.59, 19.18], [1.44, 6.17, 20.0], [1.35, 2.83, 19.89], [1.36, 8.99, 20.27], [0.02, 4.61, 20.85], [2.45, 1.45, 20.82], [2.5, 7.51, 21.0], [3.56, 9.09, 21.62], [3.58, 2.96, 21.56], [3.62, 6.29, 22.09], [1.44, 1.73, 22.49], [1.42, 7.4, 22.75], [1.48, 4.62, 22.96], [4.95, 9.03, 23.52], [2.52, 6.11, 23.81], [2.7, 3.07, 23.27], [3.88, 4.58, 24.09], [3.3, 7.49, 24.88], [3.84, 1.73, 24.05], [0.48, 7.65, 44.43], [1.65, 8.55, 43.57], [4.43, 6.81, 43.39], [1.25, 1.03, 43.11], [2.89, 7.5, 42.55], [2.91, 4.42, 42.43], [0.37, 5.55, 42.55], [4.5, 4.09, 42.0], [2.04, 5.83, 41.93], [1.17, 1.4, 41.43], [3.55, 8.58, 41.12], [2.8, 1.06, 40.75], [0.28, 9.06, 40.69], [0.25, 2.96, 40.72], [1.82, 5.65, 40.14], [3.84, 2.1, 39.72], [1.28, 4.03, 39.55], [3.54, 7.74, 39.54], [2.74, 3.21, 38.94], [0.02, 8.58, 38.94], [2.43, 6.66, 38.76], [4.39, 1.08, 38.33], [1.05, 7.53, 37.75], [1.0, 4.5, 37.77], [3.47, 5.62, 37.69], [2.72, 4.01, 37.35], [0.13, 5.94, 37.11], [4.29, 1.39, 36.56], [1.7, 8.56, 36.32], [0.96, 1.08, 35.98], [3.42, 9.05, 35.89], [3.37, 2.98, 35.91], [0.02, 5.63, 35.34], [1.98, 2.11, 34.92], [4.4, 4.04, 34.74], [1.67, 7.76, 34.73], [0.87, 3.2, 34.14], [3.13, 8.58, 34.13], [0.57, 6.66, 33.95], [2.52, 1.08, 33.53], [4.17, 7.53, 32.95], [4.12, 4.5, 32.97], [1.6, 5.62, 32.89], [0.85, 4.01, 32.55], [3.25, 5.94, 32.3], [2.42, 1.39, 31.76], [4.82, 8.56, 31.52], [4.07, 1.08, 31.18], [1.55, 9.05, 31.09], [1.5, 2.98, 31.11], [3.09, 5.7, 30.54], [0.1, 2.12, 30.12], [2.48, 4.1, 29.96], [4.8, 7.76, 29.93], [3.99, 3.31, 29.48], [1.28, 8.56, 29.28], [3.68, 6.7, 29.1], [0.71, 1.08, 28.77], [2.29, 7.5, 28.04], [2.23, 4.54, 28.21], [4.72, 5.68, 28.04], [3.95, 4.07, 27.87], [1.38, 5.92, 27.38], [0.52, 1.36, 27.01], [2.98, 8.36, 26.46], [2.0, 0.76, 26.28], [4.42, 0.22, 26.25], [4.59, 2.99, 26.56], [1.29, 5.61, 25.54], [3.26, 1.88, 25.74], [0.37, 4.04, 25.17], [1.84, 3.0, 25.0]], "relaxed_positions_A": [[1.41, 1.65, 6.77], [1.41, 7.45, 6.77], [1.21, 4.55, 7.0], [0.14, 9.1, 7.73], [2.19, 6.09, 7.76], [2.19, 3.01, 7.76], [3.44, 4.55, 8.22], [3.52, 7.34, 8.68], [3.52, 1.75, 8.68], [1.33, 6.2, 9.52], [1.33, 2.9, 9.52], [1.4, 9.1, 9.7], [4.9, 4.55, 10.38], [2.5, 1.52, 10.38], [2.5, 7.57, 10.38], [3.6, 9.1, 11.05], [3.59, 2.87, 11.36], [3.59, 6.22, 11.35], [1.4, 1.67, 12.05], [1.4, 7.42, 12.05], [1.4, 4.55, 12.32], [0.0, 9.1, 13.01], [2.49, 6.07, 13.01], [2.49, 3.03, 13.01], [3.59, 4.55, 13.71], [3.59, 7.42, 13.98], [3.59, 1.67, 13.98], [1.4, 6.22, 14.68], [1.4, 2.88, 14.68], [1.4, 9.1, 14.95], [0.0, 4.55, 15.64], [2.49, 1.52, 15.64], [2.49, 7.58, 15.64], [3.59, 9.1, 16.34], [3.59, 2.88, 16.61], [3.59, 6.22, 16.61], [1.4, 1.67, 17.3], [1.4, 7.42, 17.3], [1.4, 4.55, 17.57], [0.0, 9.1, 18.27], [2.49, 6.07, 18.27], [2.49, 3.03, 18.27], [3.59, 4.55, 18.96], [3.59, 7.38, 19.29], [3.54, 1.59, 19.16], [1.44, 6.18, 19.98], [1.35, 2.82, 19.86], [1.37, 8.99, 20.23], [0.02, 4.62, 20.88], [2.45, 1.44, 20.8], [2.5, 7.52, 20.99], [3.57, 9.09, 21.59], [3.57, 2.96, 21.53], [3.61, 6.29, 22.06], [1.43, 1.73, 22.45], [1.41, 7.4, 22.72], [1.49, 4.63, 22.89], [4.96, 9.01, 23.59], [2.51, 6.1, 23.79], [2.69, 3.07, 23.24], [3.89, 4.59, 24.03], [3.3, 7.49, 24.83], [3.8, 1.72, 23.99], [0.48, 7.62, 44.39], [1.65, 8.52, 43.54], [4.43, 6.79, 43.35], [1.26, 1.0, 43.07], [2.89, 7.47, 42.52], [2.91, 4.4, 42.39], [0.37, 5.53, 42.51], [4.51, 4.06, 41.97], [2.05, 5.81, 41.89], [1.18, 1.38, 41.39], [3.56, 8.56, 41.08], [2.8, 1.04, 40.71], [0.29, 9.04, 40.65], [0.26, 2.94, 40.68], [1.83, 5.62, 40.1], [3.84, 2.07, 39.69], [1.29, 4.01, 39.51], [3.55, 7.71, 39.5], [2.75, 3.18, 38.9], [0.02, 8.56, 38.9], [2.44, 6.63, 38.72], [4.4, 1.05, 38.29], [1.05, 7.5, 37.72], [1.01, 4.48, 37.74], [3.47, 5.6, 37.65], [2.72, 3.99, 37.31], [0.14, 5.92, 37.07], [4.29, 1.37, 36.52], [1.7, 8.54, 36.28], [0.96, 1.05, 35.94], [3.42, 9.03, 35.85], [3.38, 2.96, 35.87], [0.03, 5.6, 35.3], [1.98, 2.09, 34.88], [4.41, 4.01, 34.7], [1.67, 7.73, 34.69], [0.88, 3.18, 34.1], [3.14, 8.56, 34.09], [0.58, 6.64, 33.91], [2.53, 1.05, 33.49], [4.17, 7.5, 32.91], [4.13, 4.48, 32.93], [1.6, 5.6, 32.85], [0.85, 3.99, 32.51], [3.26, 5.92, 32.27], [2.42, 1.37, 31.72], [4.82, 8.54, 31.48], [4.08, 1.05, 31.14], [1.55, 9.03, 31.05], [1.51, 2.96, 31.07], [3.11, 5.68, 30.49], [0.11, 2.1, 30.1], [2.5, 4.07, 29.94], [4.8, 7.75, 29.87], [4.0, 3.28, 29.42], [1.29, 8.55, 29.26], [3.68, 6.68, 29.07], [0.7, 1.07, 28.72], [2.29, 7.5, 28.0], [2.24, 4.52, 28.16], [4.72, 5.67, 27.99], [3.96, 4.05, 27.83], [1.39, 5.91, 27.37], [0.51, 1.36, 26.97], [2.97, 8.36, 26.43], [1.97, 0.75, 26.18], [4.4, 0.24, 26.17], [4.57, 2.98, 26.5], [1.3, 5.62, 25.48], [3.26, 1.87, 25.7], [0.36, 4.05, 25.15], [1.82, 3.0, 24.94]], "largest_force_eV_per_A": 0.07}, "run_times": ["structure search with the learned potential PET-MAD and D3 (135 atoms): 359 s on 16 vCPUs (AMD EPYC).", "r²SCAN+rVV10 potentials and edges of a bulk crystal in our DFT code, 2 runs (9 to 18 atoms): 4 to 7 s each on 16 vCPUs (AMD EPYC).", "HSE06 band edges of a bulk crystal in our DFT code, 2 runs (9 to 18 atoms): 10 s each on 16 vCPUs (AMD EPYC).", "r²SCAN+rVV10 relaxation of a slab in our DFT code, 3 runs (63 to 135 atoms): 47 to 570 s each on 16 vCPUs (AMD EPYC, Intel Xeon).", "r²SCAN+rVV10 single point of a slab in our DFT code, 3 runs (63 to 135 atoms): 29 to 105 s each on 16 vCPUs (Intel Xeon)."]}